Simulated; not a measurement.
{"material": "P4/mmm NbRu(101) on Pna2₁ BeSiN₂(010)", "family": "metals on semiconductors and insulators", "design": {"substrate": "BeSiN2", "film": "NbRu", "fit": 1}, "method": "One abrupt interface between two stoichiometric slabs in vacuum, at 0 K, with the film strained to the substrate. Indices are on the axes of each space group's standard setting. Each crystal was relaxed beforehand in r²SCAN+rVV10 in VASP. The learned potential PET-MAD ranked its faces and endings, and with D3 chose the arrangement, and but for magnetic metals and some other magnets set the film's thinning and inner displacements and each slab's far face, which DFT holds as they are. r²SCAN+rVV10 in our DFT code (PAW, 480 eV, dipole correction) relaxed up to 6 Å on each side of the interface, and the same atoms of each slab alone, for up to three pairs of endings. The values are those of the pair with the highest work of separation less the cost of its two cuts, which is the potential's less what the bare slabs gain in DFT. Band edges are those of the unstrained bulk crystals in HSE06, plus any spin–orbit shift from r²SCAN in VASP, lined up by the atoms' potentials in each slab's middle, and followed to the interface along any field there.", "check_against_measurements": {"summary": "The barriers were compared with published measurements on 249 pairs, whatever face was measured and with a pair's two barriers related by its measured gap, and were 0.45 eV off for electrons and 0.53 for holes (root mean square), with the largest misses on wide gaps. Their differences between two substrates under one metal beat predicting none, though for electrons only narrowly without the gaps of over 5 eV, but those between two metals on one substrate didn't: they were 0.44 eV off against 0.38, though 70% of those measured at 0.2 eV or more had the right sign. The works were compared with those of 62 pairs, mostly from liquid drops on ceramics or glass and then raised by 28% (the median by which the solid metals' calculated surface energies exceed their liquids' measured surface tensions), and were 0.76 J/m² too high on average, most of all on nitrides, SiC and diamond, and their differences were worse than predicting none (1.04 against 0.54 J/m²). The dipole is unchecked. Where two metals' barriers were calculated to differ by 0.65 eV or more, the measured difference was typically a third of that, so a ranking of metals is the calculation's, and may not hold in real contacts. The 25 electron barriers that were calculated at 0.6 eV or less, with 1.5 eV or more for holes, were 0.5 eV too low on average. About a fifth of the library was added after this comparison: most of its magnets, ordered alloys and semimetals, every crystal of over 24 atoms, and those with Pr, Nd or a noble gas. Eleven electron barriers with those metals, seven of them Cr's, were then 0.77 eV off, or 0.43 without Cr on BN, which was 2.2 eV too low. Three more were stopped unfinished.", "properties": {"electron barrier": {"bar": "missed, with an error in a change of substrate of 0.63 eV, against a bar of 0.40 and 1.31 for predicting no change", "least_change_taken_as_resolved": "0.65 eV"}, "hole barrier": {"bar": "missed, with an error in a change of substrate of 0.80 eV, against a bar of 0.40 and 1.71 for predicting no change", "least_change_taken_as_resolved": "0.8 eV"}}, "failed": {"a barrier's change between two metals on one substrate": "an error of 0.44 eV, against a bar of 0.40 and 0.38 for predicting no change", "work of separation": "an error in a change of 1.04 J/m², against a bar of 0.45 and 0.54 for predicting no change"}}, "known_limit": "Against measurements of liquid metals on crystals with a gap, this method's works of separation did worse than predicting no change. They are those of ideal, clean faces, and can be many times the measured ones, above all on diamond, SiC and nitrides.", "warnings": ["Nothing tests how far the two crystals would react in time, or whether this interface could be grown. Other faces, endings or oxygen contents can give very different values."], "substrate": {"formula": "BeSiN2", "space_group": "Pna2_1", "lattice_lengths_A": [4.969, 5.739, 4.672], "face": "(010)", "cells_in_the_ending": 1, "outer_planes_before_relaxing": "BeSiN₂, BeSiN₂ at 1.5 Å, BeSiN₂ at 2.9 Å", "on_the_relaxed_bare_face": "each element's outermost atom lies at a depth of 0.0 Å for N, 0.2 Å for Be and 0.2 Å for Si", "hse06_gap_eV": 6.5, "r2scan_rvv10_gap_without_spin_orbit_coupling_eV": 5.76, "spin_orbit_coupling_included": false, "bare_ionisation_energy_eV": 7.64, "bare_electron_affinity_eV": 1.14}, "film": {"formula": "NbRu", "space_group": "P4/mmm", "lattice_lengths_A": [3.039, 3.039, 3.399], "face": "(101)", "cells_in_the_ending": 1, "outer_planes_before_relaxing": "NbRu, NbRu at 2.3 Å", "on_the_relaxed_bare_face": "each element's outermost atom lies at a depth of 0.0 Å for Nb and 0.2 Å for Ru", "note": "The lattice lengths are the unstrained crystal's, and the bare levels the strained film's.", "bare_work_function_eV": 4.45}, "fit": "5 cells of NbRu(101) on 3 of BeSiN₂(010), with [10-1] along [001], in 69.7 Å² and 204 atoms; the film is strained by +2.5% and −1.9% in the plane and −0.4% along its normal", "values": {"electron_barrier_eV": 3.41, "hole_barrier_eV": 3.09, "work_of_separation_J_per_m2": 2.85, "shortest_distance_across_A": 2.01, "interface_dipole_eV": -0.11}, "standard_errors": {"work_of_separation_J_per_m2": 0.11, "electron_barrier_eV": 0.24, "hole_barrier_eV": 0.24, "interface_dipole_eV": 0.19, "shortest_distance_across_A": 0.04}, "definitions": {"electron_barrier_eV": "The substrate's conduction edge less the Fermi level.", "hole_barrier_eV": "The Fermi level less the substrate's valence edge.", "work_of_separation_J_per_m2": "The energy to part the interface into two relaxed slabs, with the film still strained.", "shortest_distance_across_A": "The shortest distance between an atom of the substrate and one of the film.", "interface_dipole_eV": "How far joining raises the film's levels against the substrate's, from where a common vacuum level puts them.", "standard_errors": "Rough allowances for tied endings, a field in a slab, charge in r²SCAN's bands or a semimetal's gap on the k-mesh. They aren't statistical, and leave out the method's own error."}, "search": ["the learned potential PET-MAD, with D3's dispersion, relaxed 32 placings of 2 pairs of endings, and has a work of separation of 3.11 J/m² for this one", "BeSiN₂ ends, before relaxing and in one cell of its face, in BeSiN₂, BeSiN₂ at 1.5 Å, BeSiN₂ at 2.9 Å", "NbRu ends, before relaxing and in one cell of its face, in NbRu, NbRu at 2.3 Å"], "other_endings": ["in the same DFT with BeSiN₂ ending in another arrangement of the same planes, which ranks 0.17 J/m² behind: electron barrier 2.94 eV, hole barrier 3.57 eV, dipole +0.28 eV and work of separation 2.63 J/m², with a bare ionisation energy of 7.73 eV for BeSiN₂ and Nb–N nearest across (its joined cell's furthest atom, of Ru, moved 0.38 Å)", "another pair of endings ties with the first, in this ranking or in the potential's alone, so its values could have come first"], "bonding": "shortest distance across 2.01 Å (Nb–N, the film's atom first); contacts within 1.17 times their covalent radii and 0.7 Å of both atoms' shortest: Nb–N 5.7 per nm² at 2.01–2.67 Å, Ru–N 4.3 per nm² at 2.19–2.27 Å, Ru–Si 7.2 per nm² at 2.41–2.94 Å, Nb–Be 4.3 per nm² at 2.65–2.90 Å, Nb–Si 2.9 per nm² at 2.69–2.85 Å, Ru–Be 2.9 per nm² at 2.74–2.77 Å", "structure": {"cell_A": [[4.672, 0.0, 0.0], [0.0, 14.908, 0.0], [0.0, 0.0, 43.2]], "symbols": "N Si Be N N Be Si N N Si Be N N Be Si N N Si Be N N Be Si N N Si Be N N Be Si N N Si Be N N Be Si N N Si Be N N Be Si N N Si Be N N Be Si N N Si Be N N Be Si N N Si Be N N Be Si N N Si Be N N Be Si N N Si Be N N Be Si N N Si Be N N Be Si N N Si Be N N Be Si N N Si Be N N Be Si N N Si Be N N Be Si N N Si Be N N Be Si N N Si Be N N Be Si N N Si Be N N Be Si N Nb Ru Nb Ru Nb Ru Nb Ru Nb Ru Nb Ru Nb Ru Nb Ru Nb Ru Nb Ru Nb Ru Nb Ru Nb Ru Nb Ru Nb Ru Nb Ru Nb Ru Nb Ru Nb Ru Nb Ru Nb Ru Nb Ru Nb Ru Nb Ru Nb Ru Nb Ru Nb Ru Nb Ru Nb Ru Nb Ru", "substrate_atoms": 144, "positions_from_the_learned_potential_A": [[0.58, 2.9, 7.03], [2.19, 3.06, 7.26], [4.58, 4.34, 7.25], [2.97, 4.52, 7.09], [2.92, 2.04, 8.42], [0.0, 2.04, 8.37], [2.34, 0.42, 8.44], [0.59, 0.37, 8.47], [2.92, 4.59, 9.89], [0.0, 4.54, 9.91], [2.33, 2.91, 9.94], [0.57, 2.9, 9.92], [0.56, 0.42, 11.31], [2.34, 0.41, 11.33], [0.0, 2.06, 11.33], [2.93, 2.09, 11.34], [0.59, 2.88, 12.74], [2.34, 2.91, 12.76], [0.0, 4.56, 12.76], [2.9, 4.55, 12.78], [2.9, 2.06, 14.18], [0.0, 2.07, 14.2], [2.34, 0.42, 14.2], [0.59, 0.39, 14.21], [2.93, 4.58, 15.61], [0.0, 4.55, 15.63], [2.34, 2.89, 15.63], [0.56, 2.91, 15.65], [0.56, 0.42, 17.05], [2.34, 0.41, 17.06], [0.0, 2.06, 17.07], [2.93, 2.09, 17.08], [0.59, 2.87, 18.5], [2.34, 2.9, 18.5], [0.01, 4.55, 18.5], [2.91, 4.53, 18.52], [2.9, 2.06, 19.94], [4.67, 2.08, 19.96], [2.33, 0.42, 19.91], [0.58, 0.39, 19.97], [2.95, 4.61, 21.39], [0.03, 4.61, 21.43], [2.34, 2.91, 21.42], [0.58, 2.97, 21.48], [0.6, 0.46, 22.71], [2.22, 0.51, 22.51], [0.04, 2.11, 22.91], [2.95, 1.96, 22.76], [0.58, 7.86, 7.03], [2.19, 8.02, 7.26], [4.58, 9.31, 7.25], [2.97, 9.49, 7.09], [2.92, 7.01, 8.42], [0.0, 7.01, 8.37], [2.34, 5.39, 8.44], [0.59, 5.34, 8.47], [2.92, 9.55, 9.89], [0.0, 9.51, 9.91], [2.33, 7.87, 9.94], [0.57, 7.87, 9.92], [0.56, 5.39, 11.31], [2.34, 5.38, 11.33], [0.0, 7.03, 11.33], [2.93, 7.06, 11.34], [0.59, 7.85, 12.74], [2.34, 7.88, 12.76], [0.0, 9.53, 12.76], [2.9, 9.52, 12.78], [2.9, 7.03, 14.18], [0.0, 7.04, 14.2], [2.34, 5.39, 14.2], [0.59, 5.36, 14.21], [2.93, 9.55, 15.61], [0.0, 9.52, 15.63], [2.34, 7.86, 15.63], [0.56, 7.88, 15.65], [0.56, 5.39, 17.05], [2.34, 5.38, 17.06], [0.0, 7.03, 17.07], [2.93, 7.06, 17.08], [0.59, 7.85, 18.47], [2.34, 7.88, 18.48], [4.67, 9.53, 18.45], [2.9, 9.51, 18.48], [2.91, 7.03, 19.88], [0.01, 7.04, 19.9], [2.35, 5.4, 19.9], [0.61, 5.36, 19.96], [2.93, 9.57, 21.25], [4.67, 9.53, 21.25], [2.35, 7.93, 21.3], [0.6, 7.93, 21.28], [0.66, 5.59, 22.72], [2.26, 5.73, 22.44], [0.06, 7.24, 22.79], [2.98, 7.15, 22.7], [0.58, 12.83, 7.03], [2.19, 12.99, 7.26], [4.58, 14.28, 7.25], [2.97, 14.46, 7.09], [2.92, 11.98, 8.42], [0.0, 11.98, 8.37], [2.34, 10.36, 8.44], [0.59, 10.31, 8.47], [2.92, 14.52, 9.89], [0.0, 14.48, 9.91], [2.33, 12.84, 9.94], [0.57, 12.84, 9.92], [0.56, 10.36, 11.31], [2.34, 10.35, 11.33], [0.0, 12.0, 11.33], [2.93, 12.03, 11.34], [0.59, 12.82, 12.74], [2.34, 12.85, 12.76], [0.0, 14.5, 12.76], [2.9, 14.49, 12.78], [2.9, 12.0, 14.18], [0.0, 12.01, 14.2], [2.34, 10.36, 14.2], [0.59, 10.33, 14.21], [2.93, 14.51, 15.61], [0.0, 14.49, 15.63], [2.34, 12.83, 15.63], [0.56, 12.85, 15.65], [0.56, 10.36, 17.05], [2.34, 10.35, 17.06], [0.0, 12.0, 17.07], [2.93, 12.03, 17.08], [0.59, 12.83, 18.48], [2.33, 12.86, 18.49], [4.67, 14.51, 18.49], [2.9, 14.49, 18.51], [2.89, 12.02, 19.91], [4.66, 12.02, 19.92], [2.33, 10.39, 19.84], [0.59, 10.37, 19.87], [2.92, 14.46, 21.34], [4.66, 14.46, 21.38], [2.31, 12.8, 21.39], [0.56, 12.83, 21.45], [0.61, 10.33, 22.63], [2.24, 10.44, 22.49], [0.02, 11.95, 22.88], [2.93, 11.92, 22.88], [4.14, 4.7, 36.17], [1.77, 6.19, 35.94], [1.82, 4.7, 33.86], [4.1, 6.19, 34.02], [4.55, 4.69, 31.63], [2.21, 6.19, 31.63], [2.76, 4.69, 29.49], [0.44, 6.22, 29.24], [0.45, 4.76, 27.19], [2.77, 6.22, 27.05], [2.82, 4.66, 25.01], [0.52, 6.07, 25.01], [4.14, 7.68, 36.17], [1.77, 9.17, 35.94], [1.82, 7.68, 33.86], [4.1, 9.17, 34.02], [4.55, 7.68, 31.63], [2.21, 9.17, 31.63], [2.71, 7.64, 29.47], [0.41, 9.14, 29.32], [0.37, 7.77, 26.99], [2.71, 9.14, 27.29], [2.75, 7.76, 24.65], [0.66, 9.09, 24.44], [4.14, 10.66, 36.17], [1.77, 12.15, 35.94], [1.82, 10.66, 33.86], [4.1, 12.15, 34.02], [4.55, 10.66, 31.63], [2.21, 12.15, 31.63], [2.73, 10.65, 29.48], [0.47, 12.13, 29.26], [0.46, 10.53, 27.12], [2.83, 12.14, 27.18], [2.96, 10.65, 24.97], [0.6, 12.12, 25.17], [4.14, 13.65, 36.17], [1.77, 0.23, 35.94], [1.82, 13.64, 33.86], [4.1, 0.23, 34.02], [4.55, 13.64, 31.63], [2.21, 0.22, 31.63], [2.76, 13.65, 29.47], [0.46, 0.21, 29.25], [0.46, 13.62, 27.12], [2.81, 0.2, 27.09], [2.77, 13.35, 24.61], [0.59, 0.16, 24.96], [4.14, 1.72, 36.17], [1.77, 3.21, 35.94], [1.82, 1.72, 33.86], [4.1, 3.21, 34.02], [4.55, 1.71, 31.63], [2.21, 3.2, 31.63], [2.76, 1.7, 29.46], [0.46, 3.19, 29.26], [0.43, 1.68, 27.09], [2.8, 3.25, 27.15], [2.73, 1.77, 24.75], [0.49, 3.11, 25.09]], "relaxed_positions_A": [[0.58, 2.9, 7.03], [2.19, 3.06, 7.26], [4.58, 4.34, 7.25], [2.97, 4.52, 7.09], [2.92, 2.04, 8.42], [0.0, 2.04, 8.37], [2.34, 0.42, 8.44], [0.59, 0.37, 8.47], [2.92, 4.59, 9.89], [0.0, 4.54, 9.91], [2.33, 2.91, 9.94], [0.57, 2.9, 9.92], [0.56, 0.42, 11.31], [2.34, 0.41, 11.33], [0.0, 2.06, 11.33], [2.93, 2.09, 11.34], [0.59, 2.88, 12.74], [2.34, 2.91, 12.76], [0.0, 4.56, 12.76], [2.9, 4.55, 12.78], [2.9, 2.06, 14.18], [0.0, 2.07, 14.2], [2.34, 0.42, 14.2], [0.59, 0.39, 14.21], [2.93, 4.58, 15.61], [0.0, 4.55, 15.63], [2.34, 2.89, 15.63], [0.56, 2.91, 15.65], [0.56, 0.42, 17.05], [2.34, 0.41, 17.06], [0.0, 2.06, 17.07], [2.93, 2.09, 17.08], [0.59, 2.87, 18.5], [2.34, 2.89, 18.52], [0.0, 4.55, 18.51], [2.9, 4.53, 18.53], [2.9, 2.06, 19.95], [4.67, 2.08, 19.98], [2.33, 0.42, 19.94], [0.58, 0.38, 19.98], [2.93, 4.6, 21.4], [0.01, 4.6, 21.43], [2.34, 2.91, 21.45], [0.58, 2.96, 21.47], [0.62, 0.46, 22.73], [2.24, 0.47, 22.6], [0.07, 2.11, 22.93], [2.97, 1.95, 22.8], [0.58, 7.86, 7.03], [2.19, 8.02, 7.26], [4.58, 9.31, 7.25], [2.97, 9.49, 7.09], [2.92, 7.01, 8.42], [0.0, 7.01, 8.37], [2.34, 5.39, 8.44], [0.59, 5.34, 8.47], [2.92, 9.55, 9.89], [0.0, 9.51, 9.91], [2.33, 7.87, 9.94], [0.57, 7.87, 9.92], [0.56, 5.39, 11.31], [2.34, 5.38, 11.33], [0.0, 7.03, 11.33], [2.93, 7.06, 11.34], [0.59, 7.85, 12.74], [2.34, 7.88, 12.76], [0.0, 9.53, 12.76], [2.9, 9.52, 12.78], [2.9, 7.03, 14.18], [0.0, 7.04, 14.2], [2.34, 5.39, 14.2], [0.59, 5.36, 14.21], [2.93, 9.55, 15.61], [0.0, 9.52, 15.63], [2.34, 7.86, 15.63], [0.56, 7.88, 15.65], [0.56, 5.39, 17.05], [2.34, 5.38, 17.06], [0.0, 7.03, 17.07], [2.93, 7.06, 17.08], [0.59, 7.85, 18.47], [2.34, 7.87, 18.49], [4.67, 9.53, 18.47], [2.9, 9.51, 18.48], [2.91, 7.03, 19.89], [0.0, 7.04, 19.91], [2.34, 5.39, 19.93], [0.59, 5.35, 19.96], [2.93, 9.56, 21.27], [4.67, 9.53, 21.26], [2.33, 7.91, 21.33], [0.58, 7.93, 21.27], [0.61, 5.59, 22.7], [2.24, 5.66, 22.54], [0.02, 7.24, 22.78], [2.96, 7.12, 22.73], [0.58, 12.83, 7.03], [2.19, 12.99, 7.26], [4.58, 14.28, 7.25], [2.97, 14.46, 7.09], [2.92, 11.98, 8.42], [0.0, 11.98, 8.37], [2.34, 10.36, 8.44], [0.59, 10.31, 8.47], [2.92, 14.52, 9.89], [0.0, 14.48, 9.91], [2.33, 12.84, 9.94], [0.57, 12.84, 9.92], [0.56, 10.36, 11.31], [2.34, 10.35, 11.33], [0.0, 12.0, 11.33], [2.93, 12.03, 11.34], [0.59, 12.82, 12.74], [2.34, 12.85, 12.76], [0.0, 14.5, 12.76], [2.9, 14.49, 12.78], [2.9, 12.0, 14.18], [0.0, 12.01, 14.2], [2.34, 10.36, 14.2], [0.59, 10.33, 14.21], [2.93, 14.51, 15.61], [0.0, 14.49, 15.63], [2.34, 12.83, 15.63], [0.56, 12.85, 15.65], [0.56, 10.36, 17.05], [2.34, 10.35, 17.06], [0.0, 12.0, 17.07], [2.93, 12.03, 17.08], [0.59, 12.83, 18.49], [2.34, 12.86, 18.5], [4.67, 14.5, 18.51], [2.9, 14.5, 18.52], [2.9, 12.02, 19.92], [4.67, 12.02, 19.95], [2.33, 10.38, 19.87], [0.59, 10.37, 19.87], [2.93, 14.46, 21.36], [4.67, 14.46, 21.41], [2.32, 12.81, 21.42], [0.57, 12.83, 21.46], [0.63, 10.34, 22.63], [2.27, 10.43, 22.54], [0.04, 11.95, 22.91], [2.96, 11.94, 22.91], [4.39, 4.69, 36.24], [2.02, 6.18, 36.0], [2.07, 4.69, 33.93], [4.35, 6.18, 34.08], [4.8, 4.68, 31.7], [2.47, 6.18, 31.7], [2.8, 4.63, 29.51], [0.43, 6.22, 29.41], [0.48, 4.84, 27.25], [2.67, 6.23, 27.25], [3.06, 4.79, 25.19], [0.81, 5.89, 24.87], [4.39, 7.67, 36.24], [2.02, 9.16, 36.0], [2.07, 7.67, 33.93], [4.35, 9.16, 34.08], [4.8, 7.67, 31.7], [2.47, 9.16, 31.7], [2.7, 7.63, 29.51], [0.39, 9.12, 29.46], [0.32, 7.79, 26.91], [2.66, 9.13, 27.43], [2.73, 7.8, 24.7], [0.56, 9.05, 24.4], [4.39, 10.65, 36.24], [2.02, 12.14, 36.0], [2.07, 10.65, 33.93], [4.35, 12.14, 34.08], [4.8, 10.65, 31.7], [2.47, 12.14, 31.7], [2.74, 10.67, 29.51], [0.5, 12.12, 29.38], [0.45, 10.49, 27.18], [2.83, 12.14, 27.27], [3.03, 10.45, 25.11], [0.75, 12.12, 25.21], [4.39, 13.64, 36.24], [2.02, 0.22, 36.0], [2.07, 13.63, 33.93], [4.35, 0.21, 34.08], [4.8, 13.63, 31.7], [2.47, 0.21, 31.7], [2.83, 13.67, 29.49], [0.56, 0.21, 29.33], [0.5, 13.6, 27.16], [2.88, 0.2, 27.17], [2.89, 13.23, 24.68], [0.85, 0.14, 24.97], [4.39, 1.71, 36.24], [2.02, 3.2, 36.0], [2.07, 1.7, 33.93], [4.35, 3.2, 34.08], [4.8, 1.7, 31.7], [2.47, 3.19, 31.7], [2.86, 1.69, 29.5], [0.54, 3.19, 29.34], [0.53, 1.7, 27.14], [2.86, 3.21, 27.22], [2.83, 1.82, 24.81], [0.66, 3.1, 25.11]], "largest_force_eV_per_A": 0.076}, "run_times": ["structure search with the learned potential PET-MAD and D3 (204 atoms): 754 s on 16 vCPUs (AMD EPYC).", "r²SCAN+rVV10 potentials and edges of a bulk crystal in our DFT code (16 atoms): 6 s on 16 vCPUs (AMD EPYC).", "HSE06 band edges of a bulk crystal in our DFT code (16 atoms): 7 s on 16 vCPUs (AMD EPYC).", "r²SCAN+rVV10 relaxation of a slab in our DFT code, 6 runs (60 to 204 atoms): 90 to 2,895 s each on 16 vCPUs (AMD EPYC).", "r²SCAN+rVV10 single point of a slab in our DFT code, 5 runs (60 to 204 atoms): 65 to 428 s each on 16 vCPUs (AMD EPYC, Intel Xeon)."]}